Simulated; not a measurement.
{"reaction": "Sc(Me-amd)Cp2 + BH3 → ScHCp2 + BH2N(C(CH3)(NCH3))(CH3)", "what": "Exchange of ligands in the gas: Me-amd on Sc changes places with H on the B of BH3.", "abbreviations": {"Me-amd": "N,N'-dimethylacetamidinate, C4H9N2", "Cp": "cyclopentadienyl, C5H5"}, "about": "One reaction of two uncharged molecules in the gas. The first is a precursor for atomic layer or chemical vapour deposition, a fragment of one or the product of its earlier exchanges, and the other a co-reactant, etchant, by-product or radical that it may meet. Such reactions run where doses overlap, and are only analogues of those on a surface. The reaction was listed by rule, so the same pair may react faster in another way, and its molecules may never have been made. Each is taken as a monomer, though some, such as BH3 and many of Al's, dimerise. Formulas show which atoms are joined, and no multiple bonds.", "method": {"program": "PySCF 2.15.1, in Gaussian basis sets with density fitting. Elements beyond Kr have scalar-relativistic core potentials, and lighter ones no relativity.", "search": "The learned potential OrbMol-v2 searched each molecule's shapes, conformers and spins. It sought the path from random guesses with the bonds half made, and by drawing the free molecules together, and followed each saddle down on both sides. Isomers of one complex are taken to interconvert freely.", "structures": "The lowest few forms of each molecule and the lowest path's saddles were relaxed in ωB97X-D3(BJ), in def2-TZVP with def2-SVP on C and H. So were that path's intermediates, and the reactants' complex and the deepest one where the potential binds them by over 34 kJ/mol, in one whole spin. That functional also gave the harmonic vibrations (by finite differences), the dipoles, the Mayer bond orders and the Hirshfeld charges, whose free atoms are spherical, spin-restricted Hartree–Fock ones.", "energies": "Single points on those structures in def2-TZVPD, with no counterpoise correction. ωB97M-V is the main method, and each molecule has the spin that is lowest in it. Open shells are unrestricted, and so is a singlet saddle, pair's complex or molecule with a partly filled d shell, where ωB97X-D3(BJ) finds that lower. Those states were tested for stability only in that functional, from which the others start. The d⁰ molecules of Cr, Ru and Os were tested too, unless a doubt says otherwise, but are taken as open shells only where all four functionals prefer that by 8 kJ/mol or more, since exact exchange favours it. Other singlet molecules are restricted and untested. r²SCAN has no exact exchange, and usually puts barriers too low. Spin–orbit coupling is left out, but for the levels of free O, OH and halogen atoms, which are from separate first-order PBE0 runs in our DFT code.", "thermal_terms": "Ideal gases at 1 bar, of rigid rotors with unscaled harmonic vibrations, each in one conformer. The entropy of modes under about 100 cm⁻¹ is damped by Grimme's formula. All the methods share these terms.", "rates": "Transition-state theory from the free reactants over each saddle, with Eckart's tunnelling. That is in series with their meeting, as hard spheres 5 Å across, and with the products' parting, by detailed balance with such a meeting (or for a single product, with its falling apart at kT/h). They're forward rates, in the limit of high pressure, with any complex in a steady state. An error of 10 kJ/mol changes one eightfold at 300 °C. The shared entropies' error can be tenfold too, and isn't in the spread."}, "known_errors": ["Against measurements on small molecules, ωB97M-V missed three of our five marks. Its reaction enthalpies are off by 7 kJ/mol on average (8%) in 27 cases with no transition metal, which passed, and by 20 (24%) in 14 with one, which missed. Its 16 rates of abstraction are off threefold on average, which passed. Its 12 other rates are off twentyfold, and their changes between like cases by 106%, which missed. The worst are its only two of transition metals: Ti(NMe2)4 with NH3 is ten million times too slow, for no known reason, and Fe(CO)4 with H2, which changes spin, 20,000 times too fast. Its 20 activation energies are off by 7 kJ/mol (42%), which missed. In that order CCSD(T), which lacks that Ti case, is off by 6%, 16%, elevenfold, eightfold and 21%. Four more cases have no calculated rate. Nearly all the rates are of silanes and germanes, and none is of Mo, W, Ru, Rh or Ir, nor of an exchange between centres, a silylation, an addition to an oxo or a transfer of O.", "In 47 random cases with a rate, most of them small, a separate search from other random starts gave one over ten times higher in 1 (2%), by 300,000 times, and over ten times lower in 2.", "DFT refines only the potential's lowest saddle for a stage, unless that fails. "], "molecules": {"Sc(Me-amd)Cp2": {"spin": "singlet", "reacting_bonds": ["Sc–N 2.18 Å, order 0.58; summed over that group's 2 donor atoms, 1.16"], "charges_e": ["Sc +0.42"], "dipole_D": 2.59, "symmetry_number": 1}, "BH3": {"spin": "singlet", "reacting_bonds": ["B–H 1.20 Å, order 0.98"], "charges_e": ["B +0.18"], "dipole_D": 0.0, "symmetry_number": 6}, "ScHCp2": {"spin": "singlet", "reacting_bonds": ["Sc–H 1.82 Å, order 0.96"], "charges_e": ["Sc +0.40"], "dipole_D": 1.98, "symmetry_number": 2}, "BH2N(C(CH3)(NCH3))(CH3)": {"spin": "singlet", "reacting_bonds": ["B–N 1.60 Å, order 0.81; summed over that group's 2 donor atoms, 1.62"], "charges_e": ["B +0.03"], "dipole_D": 4.23, "symmetry_number": 2}}, "reaction_enthalpy_at_298_K_kJ_mol": {"ωB97M-V": 55.7, "PW6B95-D3(BJ)": 46.4, "PBE0-D3(BJ)": 40.7, "r²SCAN-D4": 54.6, "range": "15.0 kJ/mol, 30% of their mean size", "signs": "agree"}, "of_which_zero_point_kJ_mol": 5.4, "ωB97M-V_reaction_free_energy_at_1_bar_kJ_mol": {"100 °C": 46.5, "200 °C": 43.6, "300 °C": 40.7, "400 °C": 37.7}, "paths": [{"whole_spin": "singlet", "tries": 232, "path": "The lowest found. A lower one may exist.", "stages": [{"no_barrier": "On the potential the free reactants can fall together into an intermediate with both the old and the new bonds with no barrier. ωB97X-D3(BJ) single points at 25 places on that approach, from +7 to -168 kJ/mol over those molecules in their lowest spins, show none over 4 kJ/mol, though one between two of them wouldn't show, and that functional and basis tend to bind more than ωB97M-V does."}, {"saddle_between": "an intermediate with both the old and the new bonds and the products' complex, by descents on the potential, whose saddle is like this one", "imaginary_mode_cm-1": "300i", "enthalpy_over_the_free_reactants_at_298_K_kJ_mol": {"ωB97M-V": 40.2, "PW6B95-D3(BJ)": 34.9, "PBE0-D3(BJ)": 39.9, "r²SCAN-D4": 44.2, "range": "9.3 kJ/mol, 23% of their mean size", "signs": "agree"}, "of_which_zero_point_kJ_mol": 12.0, "entropy_at_298_K_J_mol_K": -182.7, "parting": ["Sc–N 2.36 Å, order 0.28", "B–H 2.87 Å, order 0.05"], "forming": ["Sc–H 1.82 Å, order 0.86", "B–N 1.49 Å, order 0.97; summed over that group's 2 donor atoms, 1.28"], "charge_on_the_first_reactants_atoms_e": 0.21, "structure_Å": "Sc 0.00 0.00 0.00; C 0.38 2.20 -2.22; H -0.42 2.88 -2.55; H 0.14 1.20 -2.61; H 1.32 2.52 -2.70; N 0.55 2.16 -0.78; C 0.11 3.16 -0.03; C -0.98 4.13 -0.38; H -1.36 4.63 0.52; H -1.82 3.62 -0.88; H -0.58 4.90 -1.05; N 0.87 3.27 1.07; C 0.42 3.61 2.41; H 1.16 4.25 2.91; H -0.54 4.15 2.38; H 0.30 2.68 2.99; C -2.07 -0.71 -1.16; H -1.98 -1.20 -2.13; C -2.06 -1.36 0.10; H -1.94 -2.43 0.27; C -2.21 -0.38 1.11; H -2.21 -0.55 2.18; C -2.31 0.88 0.47; H -2.42 1.84 0.98; C -2.24 0.67 -0.93; H -2.31 1.44 -1.70; C 2.19 -1.04 0.50; H 2.69 -0.76 1.43; C 1.25 -2.10 0.36; H 0.90 -2.76 1.15; C 0.83 -2.13 -0.99; H 0.11 -2.82 -1.43; C 1.48 -1.08 -1.68; H 1.39 -0.85 -2.74; C 2.33 -0.41 -0.75; H 2.98 0.44 -0.97; B 2.11 2.53 0.74; H 0.31 0.52 1.72; H 2.56 1.75 1.54; H 2.80 2.98 -0.13"}], "lowest_complexes_found": [{"what": "an intermediate with both the old and the new bonds", "enthalpy_over_the_free_reactants_at_298_K_kJ_mol": {"ωB97M-V": -155.4, "PW6B95-D3(BJ)": -165.7, "PBE0-D3(BJ)": -168.6, "r²SCAN-D4": -163.4, "range": "13.2 kJ/mol, 8% of their mean size", "signs": "agree"}, "entropy_at_298_K_J_mol_K": -185.5, "parting": ["Sc–N 2.21 Å, order 0.55; summed over that group's 2 donor atoms, 0.58", "B–H 1.27 Å, order 0.69"], "forming": ["Sc–H 2.02 Å, order 0.31", "B–N 1.55 Å, order 0.79"], "other_bonds_between_the_two": ["Sc–B 2.61 Å, order 0.29"], "charge_on_the_first_reactants_atoms_e": 0.27}, {"what": "the reactants' complex", "enthalpy_over_the_free_reactants_at_298_K_kJ_mol": {"ωB97M-V": -104.4, "PW6B95-D3(BJ)": -104.5, "PBE0-D3(BJ)": -105.8, "r²SCAN-D4": -99.4, "range": "6.4 kJ/mol, 6% of their mean size", "signs": "agree"}, "entropy_at_298_K_J_mol_K": -190.7, "parting": ["Sc–N 2.22 Å, order 0.52; summed over that group's 2 donor atoms, 0.91", "B–H 1.21 Å, order 0.96"], "forming": ["Sc–H 3.45 Å, order 0.00", "B–N 1.66 Å, order 0.64"], "charge_on_the_first_reactants_atoms_e": 0.4}]}], "rates": {"°C": [100, 200, 300, 400], "log10_rate_constant_cm3_per_molecule_and_s": {"ωB97M-V": [-21.5, -20.1, -19.1, -18.4], "PW6B95-D3(BJ)": [-20.8, -19.5, -18.6, -18.0], "PBE0-D3(BJ)": [-21.5, -20.1, -19.1, -18.4], "r²SCAN-D4": [-22.1, -20.5, -19.5, -18.7], "range": [1.3, 1.0, 0.9, 0.7]}, "ωB97M-V_log10_chance_per_collision": [-12.3, -10.9, -10.0, -9.3], "ωB97M-V_limited_at_300_°C_by": "a saddle", "ωB97M-V_tunnelling_factor_at_the_highest_saddle": [1.0, 1.0, 1.0, 1.0]}, "doubts": ["Some of these results are doubtful; see the notes after them."], "notes_on_the_results": {"doubts": ["At 100 °C and 1 bar a complex's free energy in ωB97M-V is 86 kJ/mol under both the free reactants' and the products'. So once collisions have cooled it the pair can be held there, and the products may come far more slowly than this rate, which counts only free reactants."]}, "run_times": ["search over shapes, conformers and spins, with the learned potential OrbMol-v2 (36 atoms): 373 s on 16 vCPUs (AMD EPYC).", "ωB97X-D3(BJ) relaxations and vibrations, and single points in four functionals, in PySCF (36 atoms): 10,709 s on 16 vCPUs (AMD EPYC).", "search over shapes, conformers and spins, with the learned potential OrbMol-v2, 3 runs (4 to 22 atoms): 12 to 125 s each on 4 vCPUs (AMD EPYC).", "ωB97X-D3(BJ) relaxations and vibrations, and single points in four functionals, in PySCF (4 atoms): 14 s on 4 vCPUs (AMD EPYC).", "ωB97X-D3(BJ) relaxations and vibrations, and single points in four functionals, in PySCF, 2 runs (18 to 22 atoms): 461 to 1,483 s each on 8 vCPUs (AMD EPYC, Intel Xeon).", "search for a reaction's path, with the learned potential OrbMol-v2, 2 runs (40 atoms): 3,818 to 4,428 s each on 16 vCPUs (AMD EPYC).", "ωB97X-D3(BJ) single points along a path, in PySCF (40 atoms): 1,465 s on 32 vCPUs (AMD EPYC).", "ωB97X-D3(BJ) saddle search and vibrations, and single points in four functionals, in PySCF (40 atoms): 12,778 s on 32 vCPUs (Intel Xeon).", "ωB97X-D3(BJ) relaxation of a complex, its vibrations, and single points in four functionals, in PySCF, 2 runs (40 atoms): 6,751 to 8,730 s each on 32 vCPUs (AMD EPYC, Intel Xeon)."]}